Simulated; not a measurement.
{"material": "I4₁md TaP(001) on R-3m LiCoO₂(0001)", "family": "metals on semiconductors and insulators", "design": {"substrate": "LiCoO2", "film": "TaP", "fit": 1}, "method": "Our DFT code. r²SCAN+rVV10 with PAW at 480 eV and a dipole correction, on two stoichiometric slabs that meet at one interface, in vacuum. A metal's slab is about 12 Å thick, and another's about 18 to 22 Å, or less in the densest crystals. The learned potential PET-MAD, with D3, thins the strained film, relaxes each slab's far face, and searches the placings of a few stored endings. It moves a magnetic metal, and some other magnets, only as a whole, and those thin as a usual metal does. For up to three pairs of endings, DFT then relaxes up to 6 Å on each side of the interface, with the rest of the film rigid, and the same atoms of each slab alone. The values are those of the pair with the highest work of separation less the cost of its two cuts, which is the potential's less what the bare slabs gain in DFT. Band edges are the unstrained bulk crystals' in HSE06, plus spin–orbit shifts from r²SCAN in VASP where an element is as heavy as Cu (in a magnet, only with Se, Br, Te or I). They are lined up by the atoms' potentials in each slab's middle, and followed to the interface along any field there. Where a metal's carriers enter r²SCAN's own bands, they are read just behind the relaxed atoms. The crystals were relaxed once beforehand in VASP's r²SCAN+rVV10, and PET-MAD ranked their faces.", "check_against_measurements": {"summary": "The barriers were compared with published measurements on 249 pairs, whatever face was measured and with a pair's two barriers related by its measured gap, and were 0.45 eV off for electrons and 0.53 for holes (root mean square), with the largest misses on wide gaps. Their differences between two substrates under one metal beat predicting none, though for electrons only narrowly without the gaps of over 5 eV, but those between two metals on one substrate didn't: they were 0.44 eV off against 0.38, though 70% of those measured at 0.2 eV or more had the right sign. The works were compared with those of 62 pairs, mostly from liquid drops on ceramics or glass and then raised by 28% (the median by which the solid metals' calculated surface energies exceed their liquids' measured surface tensions), and were 0.76 J/m² too high on average, most of all on nitrides, SiC and diamond, and their differences were worse than predicting none (1.04 against 0.54 J/m²). The dipole is unchecked. Where two metals' barriers were calculated to differ by 0.65 eV or more, the measured difference was typically a third of that, so a ranking of metals is the calculation's, and may not hold in real contacts. The 25 electron barriers that were calculated at 0.6 eV or less, with 1.5 eV or more for holes, were 0.5 eV too low on average. About a fifth of the library was added after this comparison: most of its magnets, ordered alloys and semimetals, every crystal of over 24 atoms, and those with Pr, Nd or a noble gas. Eleven electron barriers with those metals, seven of them Cr's, were then 0.77 eV off, or 0.43 without Cr on BN, which was 2.2 eV too low. Three more were stopped unfinished.", "properties": {"electron barrier": {"bar": "missed, with an error in a change of substrate of 0.63 eV, against a bar of 0.40 and 1.31 for predicting no change", "least_change_taken_as_resolved": "0.65 eV"}, "hole barrier": {"bar": "missed, with an error in a change of substrate of 0.80 eV, against a bar of 0.40 and 1.71 for predicting no change", "least_change_taken_as_resolved": "0.8 eV"}}, "failed": {"a barrier's change between two metals on one substrate": "an error of 0.44 eV, against a bar of 0.40 and 0.38 for predicting no change", "work of separation": "an error in a change of 1.04 J/m², against a bar of 0.45 and 0.54 for predicting no change"}}, "known_limit": "Against measurements of liquid metals on crystals with a gap, this method's works of separation did worse than predicting no change. They are those of ideal, clean faces, and can be many times the measured ones, above all on diamond, SiC and nitrides. Our DFT code often warns that a k-mesh, which is shifted off Γ, lacks the crystal's symmetry. For 107 bulk crystals with that warning, the HSE06 gaps were within 0.1 eV of VASP's. Its effect on the slabs is untested.", "no_result": "The electrons did not reach self-consistency.", "run_times": ["structure search with the learned potential PET-MAD and D3 (220 atoms): 360 s on 16 vCPUs (AMD EPYC).", "r²SCAN+rVV10 potentials and edges of a bulk crystal in our DFT code (4 atoms): 6 s on 16 vCPUs (AMD EPYC).", "HSE06 band edges of a bulk crystal in our DFT code (4 atoms): 6 s on 16 vCPUs (AMD EPYC).", "r²SCAN+rVV10 relaxation of a slab in our DFT code, with no result: 3,188 s on 16 vCPUs (AMD EPYC).", "r²SCAN+rVV10 relaxation of a slab in our DFT code, 2 runs (60 to 160 atoms): 66 to 108 s each on 16 vCPUs (AMD EPYC).", "r²SCAN+rVV10 single point of a slab in our DFT code (60 atoms): 111 s on 16 vCPUs (AMD EPYC).", "r²SCAN+rVV10 single point of a slab in our DFT code (160 atoms): 280 s on 60 vCPUs (Intel Xeon)."]}